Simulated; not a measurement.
{"formula": "Ra3In2MoO9", "space_group": "P-3m1", "property": "Bader charges", "method": {"name": "r²SCAN, with Bader's analysis of the density", "program": "our DFT code", "known_error": "In our tests on over 100 crystals, our DFT code's and VASP's mean charges of an element differed by 0.01 e in the median, and by about 0.3 e at most, in perchlorates, where our DFT code's match a calculation with all the electrons."}, "notes": ["Sites are numbered by element in the order of the structure's list, and are given only where an element's atoms differ by 0.05 e or more.", "A Bader charge is not an oxidation state: in a salt it's usually smaller, and in an alloy it also counts how the atoms share the space.", "Our own script averages the atoms' charges, and gives any maximum of the density on a bond between two like atoms of a non-metal or metalloid to those atoms.", "The values leave out spin–orbit coupling.", "The remaining notes are on the crystal's structure and ground state.", "Nearly all the compounds of Ra from which the hull is built are copies of like elements' compounds, so a missing competing phase is likelier than usual.", "The gap in r²SCAN is typically 20 to 30% too narrow, by our tests."], "structure": {"cell": {"a": 5.958, "c": 7.288}, "sites": [["Ra", "1a", 0, 0, 0], ["Ra", "2d", "1/3", "2/3", 0.3203], ["In", "2d", "1/3", "2/3", 0.8352], ["Mo", "1b", 0, 0, 0.5], ["O", "3e", 0.5, 0, 0], ["O", "6i", 0.1542, 0.8458, 0.6511]], "relaxed_in": "r²SCAN", "starting_structure": "a guess, made by putting other elements into another crystal's structure, with its cell estimated from like compounds, by learned potentials and a fit to DFT's volumes"}, "values": {"mean_charges_e": {"Ra": 1.63, "In": 1.95, "Mo": 2.83, "O": -1.29}, "charges_of_unlike_sites_e": {"O1": -1.39, "O2": -1.24}, "mean_basin_volumes_Å3": {"Ra": 24.7, "In": 11.4, "Mo": 8.5, "O": 13.2}}, "ground_state": {"method": "r²SCAN", "program": "our DFT code", "energy_above_hull_meV_per_atom": 0, "magnetic_order": "none"}, "run_times": {"this_property": ["Our DFT code, r²SCAN single point with Bader charges (15 atoms, 240 k-points): 37 s on 4 vCPUs (Intel Xeon)."]}}